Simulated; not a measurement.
{"formula": "Ta7Ir", "space_group": "Pm-3", "property": "plasma frequency and Fermi velocity", "method": {"name": "r²SCAN", "program": "The DFT code and BoltzTraP2 26.3.1", "known_error": "In our tests on 28 metals, its plasma frequencies missed the measured ones by 13% in the median and were mostly too high, most of all in the magnets Fe and FeSn, at 1.7 and 2.6 times the measured."}, "notes": ["BoltzTraP2 interpolated the bands from 1482 irreducible k-points. The sums over the Fermi surface are at 300 K, without spin–orbit coupling. The plasma frequency is Drude's, unscreened. All electrons are taken to have one mean free path λ, which isn't calculated. Correlations that make electrons heavier are left out."], "structure": {"cell": {"a": 5.206}, "sites": [["Ta", "1a", 0, 0, 0], ["Ta", "6f", 0.2525, 0, 0.5], ["Ir", "1b", 0.5, 0.5, 0.5]], "relaxed_in": "r²SCAN", "starting_structure": "a guess, made by putting other elements into another crystal's structure, and relaxing or resizing it with learned potentials"}, "values": {"plasma_frequency_eV": 3.86, "rms_fermi_velocity_1e5_m_per_s": 3.33, "resistivity_times_mean_free_path_1e-16_ohm_m2": 11.9}, "ground_state": {"method": "r²SCAN", "program": "dft", "energy_above_hull_meV_per_atom": 11, "magnetic_order": "none"}, "run_times": {"this_property": ["r²SCAN single point with band energies, 2 runs (8 atoms, 432 k-points): 8 s (bands at 38 k-points) and 10 s (bands at 90 k-points) on 4 vCPUs (AMD EPYC).", "r²SCAN single point with band energies, 7 runs (8 atoms, 432 k-points): from 7 s (bands at 226 k-points) to 23 s (bands at 1,482 k-points) on 16 vCPUs (AMD EPYC), summing to 82 s.", "BoltzTraP2, band interpolation and Boltzmann transport, 5 runs (8 atoms): from 3 s (5 bands, 38 irreducible k-points) to 17 s (6 bands, 1,482 irreducible k-points) on 4 vCPUs (AMD EPYC), summing to 36 s.", "Together these used 25 vCPU-minutes."]}}